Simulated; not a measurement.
{"film": "amorphous Ga–Zn oxide (Ga:Zn = 1:1)", "defect": "one H in an oxygen vacancy", "series": "Single H atoms in oxygen vacancies in amorphous Ga–Zn oxide (Ga:Zn = 1:1), from site to site", "method": "Plane-wave PAW DFT in our DFT code, at the one k-point (¼, ¼, ¼) and at the film's own fixed lattice. r²SCAN found the structures, with the middle of a smooth cutoff at 330 eV in the searches and then at 540 eV. HSE06, DD-PBE0 and HISS are single points at those structures, at 510 eV. DD-PBE0 has 1/ε∞ = 0.306 of exact exchange, by the film's calculated ε∞, and HISS is a double range-separated hybrid. An even number of electrons was relaxed without spin, and then tested for a lower magnetic state in r²SCAN, but in the hybrids only at saddles with a narrow gap. \"HSE06, relaxed\" is no single point, but has each structure converged again in HSE06. At each charge DFT relaxed starting structures about the site, and for a full shell that stayed there a learned potential proposed more. The lowest form at the site was taken, which needn't be the lowest in the cell. Where hops were searched, it then settled, step by step, into any lower minimum that it reaches with its electrons kept, either over less than 0.2 eV or, if that minimum is no hop away, by a way no higher than its lowest hop. Values are for the settled form unless they say otherwise. Only forms with the H on metal were searched, and a hydroxyl beside trapped electrons may lie lower. Further electrons count as the defect's if a metal within 4.2 Å of the H has a good share of them, so their trap may be a new bond beside it. Some starts at −1 moved metals or an O by 1 to 3 Å to make room for one, and how fast such a form arises is unknown. The learned potential followed up only the first round of those starts, and only where that gave a new or lower form. A hop moves an O or H by over 1.5 Å to another site, or changes what an H is bonded to. It keeps any trapped electrons at every minimum and saddle on its way, and in r²SCAN has a barrier back of at least 0.15 eV. Its barrier is r²SCAN's highest saddle over the start, with no zero-point energy or correction for images. Where it has several, those within 0.1 eV of that one were tested too, and some lower ones, as where its prefactor is large. Its rate adds the waiting time over any of them that lengthens the wait by a quarter or more in some method. An untested one may still be the slowest. A rate is along that one way, and counts no time in any minimum but the start. A hop's end may fall further. A single hop may be undone, so these aren't the activation energies of diffusion. Climbing-image nudged elastic bands (NEBs) ran towards the likeliest neighbouring minima. A saddle was sought at each hump, and any that converged was relaxed down both sides, until saddles, or NEBs with no hump, joined the two ends, or a few rounds had run. The lowest hops found are given, with each sort of end in turn. Rates are from harmonic transition-state theory with quantum modes and no thermal expansion, times Skodje and Truhlar's tunnelling factor for a parabolic barrier. A prefactor is one saddle's rate divided by exp(−barrier/kT), so it includes the zero-point energy, which the barrier leaves out. Every method's rate has r²SCAN's prefactor, in which any other mode within 15 cm⁻¹ of zero counts as 15. The modes are the whole cell's, at the lower cutoff. Structures and charges are r²SCAN's. In, Ga and Zn count as bonded to O within 2.65, 2.35 and 2.5 Å, and to H within 2.45, 2.2 and 2.25. A bond to O is broken or made if it passes that by 0.15 Å on both sides. Coordinates are in Å from the O, the vacant site, the H or the middle of two H.", "film's_making": "The film is modelled by 8 cubic, periodic and stoichiometric cells of 162 atoms, with no surface and no hydrogen of their own. A learned potential cooled each from a melt, at 10 K/ps from 1,900 to 700 K, at no pressure. r²SCAN relaxed the cells to zero pressure, though a cube keeps a shear stress of about 1 GPa, and aged them: it put a vacancy (neutral, and +2) or a proton at each O, or a hydride beside each metal atom, relaxed, undid that and relaxed again, and kept any form that was over 0.04 eV lower with no O–O or metal–metal bond. A wider search can still find lower ones. A sputtered or ALD film isn't made so, and its structure may differ.", "known_errors": "At 34 sites r²SCAN's search was repeated with twice the effort and another seed. Of their 50 lowest barriers, 37 stayed within 0.05 eV. The rest moved by a median of 24%, and three several-fold, mostly as the defect began in another form. At the full cutoff and with opposite finite differences, 12 hops' r²SCAN prefactors moved by 0.08 of a decade (root mean square; 20%), but the harmonic approximation itself wasn't tested. Converged again in cells eight times as large, in r²SCAN at the lower cutoff, 61 barriers moved by 0.10 eV (root mean square; 12% of their mean), and most where the defect rearranges the film widely. Nine more had saddles whose filled level lay over r²SCAN's conduction edge or within 0.3 eV of it, and at least four of those ionised. Even with their electrons kept at the defect, the nine fell by 25% on average (17% in HSE06 at those structures), and two by over 75%. At the same structures, 31 r²SCAN barriers differed in VASP by 0.05 eV (root mean square; 6%). Against the RPA at the same structures, 36 barriers of defects with H were on average 12% lower in r²SCAN, and 7 to 8% in HSE06 and DD-PBE0, while HISS's scattered by 12%. For 24 of bare vacancies, the root mean square difference was 5% in HSE06 and DD-PBE0, 10% in r²SCAN and 14% in HISS.", "lab_check": "We found no measured barrier or rate that is known to be this defect's, so these values are unchecked. Models of films' anneals and transistors' drift that were built on like calculations have missed their tests against measurements.", "cell": {"atoms": "Ga36 Zn36 O90", "side_Å": 12.65, "film's_density_g/cm³": 5.17}, "site": "cell 8, site 98 (GaZn3), an O that was chosen at random, apart from its cell's others", "charges": [{"charge": "+1", "start": {"vacant_O_site_in_the_perfect_film": {"its_metals_(and_how_many_O_each_has)": "Ga at 1.91 Å (5 O), Zn at 1.98 Å (4 O), Zn at 2.00 Å (5 O), Zn at 2.02 Å (4 O)", "Bader_charge_e": -1.3, "electron's_potential_energy_over_the_mean_at_O_eV": 0.37}, "hydrogen_is": "H on metal", "hydrogen": [{"nearest_O_Å": 2.529, "its_metals": "Zn at 1.73 Å (3 O), Zn at 1.78 Å (4 O), Ga at 2.09 Å (4 O)", "Bader_charge_e": -0.47}]}, "search": "36 relaxations at neighbouring places, 20 NEBs and 28 saddles", "ionising": "It can give electrons to the conduction band, as it becomes a hydroxyl. In r²SCAN the lowest such way found has its top 2.44 eV over the start. That is only an upper bound, and has no rate, since the band lies well over its true edge at this k-point.", "hops": [{"hop": "H moves among the metals", "saddles_on_the_way": 1, "H_moves_Å": [2.78], "film's_change": {"furthest_move": "Zn by 1.05 Å", "move_over_0.5_Å": "1 Zn", "bonds_made": "1 Zn–O"}, "saddle": {"its_unstable_mode_moves_most": "H", "hydrogen": [{"nearest_O_Å": 2.188, "its_metals": "Zn at 1.56 Å (3 O), Ga at 2.02 Å (4 O)", "Bader_charge_e": -0.42}], "atoms_within_3.5_Å_of_the_moving_H_xyz": "H 0.00 0.00 0.00; Zn 0.95 -1.24 0.06; Ga 0.36 1.23 1.57; O -1.15 1.78 0.55; O 0.85 -0.48 2.24; Zn -0.30 2.05 -1.33; Zn -2.51 0.35 0.24; O -0.82 0.52 -2.44; O 1.35 -1.37 -1.86; O 1.49 1.57 -1.96; Ga 0.91 0.08 -2.88; O 2.02 2.12 1.38; O -2.49 -0.43 2.12; Zn -0.78 -1.11 3.02; O 1.51 -2.99 0.62; O -3.01 -0.75 -1.49", "imaginary_wavenumber_cm⁻¹": 266}, "end": {"hydrogen_is": "H on metal", "hydrogen": [{"nearest_O_Å": 2.439, "its_metals": "Zn at 1.63 Å (4 O), Ga at 1.76 Å (4 O)", "Bader_charge_e": -0.44}]}, "end_over_the_start_eV": {"r²SCAN": 0.55, "HSE06": 0.53, "DD-PBE0": 0.51, "HISS": 0.49, "HSE06, relaxed": 0.53}, "barrier_eV": {"r²SCAN": 0.75, "HSE06": 0.74, "DD-PBE0": 0.73, "HISS": 0.72, "HSE06, relaxed": 0.74}, "barrier's_range_across_methods": {"eV": 0.03, "percent_of_their_mean": 4}, "zero-point_change_eV": 0.01, "rates": {"100 °C": {"prefactor_THz": 10.0, "log10_of_the_rate_per_second": {"r²SCAN": 2.9, "HSE06": 3.0, "DD-PBE0": 3.1, "HISS": 3.3, "HSE06, relaxed": 3.0}, "range_in_decades": 0.4, "H's_rate_over_D's": 1.2}, "250 °C": {"prefactor_THz": 12.0, "log10_of_the_rate_per_second": {"r²SCAN": 5.9, "HSE06": 6.0, "DD-PBE0": 6.0, "HISS": 6.2, "HSE06, relaxed": 6.0}, "range_in_decades": 0.3, "H's_rate_over_D's": 1.2}, "400 °C": {"prefactor_THz": 14.0, "log10_of_the_rate_per_second": {"r²SCAN": 7.5, "HSE06": 7.6, "DD-PBE0": 7.7, "HISS": 7.7, "HSE06, relaxed": 7.6}, "range_in_decades": 0.2, "H's_rate_over_D's": 1.2}}}, {"hop": "H moves among the metals", "saddles_on_the_way": 1, "H_moves_Å": [2.5], "film's_change": {"furthest_move": "Zn by 0.96 Å", "move_over_0.5_Å": "1 Zn and 1 O", "bonds_broken": "1 Zn–O", "bonds_made": "1 Zn–O"}, "saddle": {"its_unstable_mode_moves_most": "H", "hydrogen": [{"nearest_O_Å": 2.341, "its_metals": "Zn at 1.69 Å (4 O), Ga at 2.09 Å (4 O), Zn at 2.16 Å (4 O)", "Bader_charge_e": -0.44}], "atoms_within_3.5_Å_of_the_moving_H_xyz": "H 0.00 0.00 0.00; Zn 0.29 1.66 -0.10; Ga 0.46 -0.92 -1.81; Zn -1.42 0.30 1.60; O 0.48 1.23 1.94; O -0.43 0.75 -2.28; O -1.24 -1.66 -1.55; O 1.62 -1.94 -0.78; O -1.31 2.72 -0.36; Zn -2.20 -0.05 -2.14; O -3.14 -0.23 0.87; Zn 2.15 0.47 2.56", "imaginary_wavenumber_cm⁻¹": 353}, "end": {"hydrogen_is": "H on metal", "hydrogen": [{"nearest_O_Å": 2.522, "its_metals": "Zn at 1.59 Å (3 O), Zn at 1.90 Å (4 O)", "Bader_charge_e": -0.41}]}, "end_over_the_start_eV": {"r²SCAN": 0.41, "HSE06": 0.39, "DD-PBE0": 0.36, "HISS": 0.29, "HSE06, relaxed": 0.38}, "barrier_eV": {"r²SCAN": 0.82, "HSE06": 0.82, "DD-PBE0": 0.83, "HISS": 0.84, "HSE06, relaxed": 0.82}, "barrier's_range_across_methods": {"eV": 0.03, "percent_of_their_mean": 3}, "zero-point_change_eV": -0.02, "rates": {"100 °C": {"prefactor_THz": 25.0, "log10_of_the_rate_per_second": {"r²SCAN": 2.4, "HSE06": 2.3, "DD-PBE0": 2.2, "HISS": 2.0, "HSE06, relaxed": 2.3}, "range_in_decades": 0.4, "H's_rate_over_D's": 1.4}, "250 °C": {"prefactor_THz": 24.0, "log10_of_the_rate_per_second": {"r²SCAN": 5.5, "HSE06": 5.5, "DD-PBE0": 5.4, "HISS": 5.2, "HSE06, relaxed": 5.5}, "range_in_decades": 0.3, "H's_rate_over_D's": 1.3}, "400 °C": {"prefactor_THz": 23.0, "log10_of_the_rate_per_second": {"r²SCAN": 7.3, "HSE06": 7.2, "DD-PBE0": 7.2, "HISS": 7.0, "HSE06, relaxed": 7.2}, "range_in_decades": 0.2, "H's_rate_over_D's": 1.3}}}, {"hop": "from H on metal to a hydroxyl", "saddles_on_the_way": 1, "H_moves_Å": [1.85], "film's_change": {"furthest_move": "Ga by 0.39 Å"}, "saddle": {"its_unstable_mode_moves_most": "H", "hydrogen": [{"nearest_O_Å": 1.338, "next_O_Å": 2.4, "between_those_O_Å": 2.67, "nearest_O's_metals": "Ga at 1.90 Å (5 O), Ga at 1.91 Å (4 O), Zn at 2.05 Å (4 O)", "its_metals": "Zn at 1.95 Å (3 O), Zn at 1.97 Å (3 O)", "Bader_charge_e": 0.03}], "atoms_within_3.5_Å_of_the_moving_H_xyz": "H 0.00 0.00 0.00; O 0.11 0.71 -1.13; Zn -1.24 0.47 1.43; Zn 1.17 -1.02 1.20; O -2.25 -0.46 -0.70; O 2.19 -1.02 -0.56; Ga -1.33 -2.12 -0.29; Zn 0.69 2.46 -0.24; Ga 1.91 0.37 -1.70; Ga -1.52 0.57 -2.09; O 0.02 2.11 1.65; O -0.51 -2.29 -1.93; O 2.43 1.93 -0.87; O -0.24 -3.16 0.81; O 1.67 -0.11 3.02", "imaginary_wavenumber_cm⁻¹": 1349}, "end": {"hydrogen_is": "a hydroxyl", "hydrogen": [{"nearest_O_Å": 0.986, "next_O_Å": 2.3, "between_those_O_Å": 2.72, "nearest_O's_metals": "Ga at 1.94 Å (5 O), Ga at 2.06 Å (5 O), Zn at 2.09 Å (4 O)", "Bader_charge_e": 0.54}], "trapped_electrons": {"of_the_highest_filled_level": "Zn with 3 O has 15% (and gains 0.43 e), Zn with 4 O has 13% (and gains 0.37 e), Ga with 4 O has 9% (and gains 0.34 e)", "closest_of_those_metals": "Zn–Ga at 2.81 Å, against 3.00 in the perfect film"}}, "end_over_the_start_eV": {"r²SCAN": 0.91, "HSE06": 0.91, "DD-PBE0": 1.01, "HISS": 1.25, "HSE06, relaxed": 0.91}, "barrier_eV": {"r²SCAN": 1.37, "HSE06": 1.43, "DD-PBE0": 1.52, "HISS": 1.73, "HSE06, relaxed": 1.43}, "barrier's_range_across_methods": {"eV": 0.36, "percent_of_their_mean": 24}, "zero-point_change_eV": -0.08, "rates": {"100 °C": {"prefactor_THz": 790.0, "log10_of_the_rate_per_second": {"r²SCAN": -3.6, "HSE06": -4.4, "DD-PBE0": -5.6, "HISS": -8.4, "HSE06, relaxed": -4.4}, "range_in_decades": 4.9, "H's_rate_over_D's": 3.9}, "250 °C": {"prefactor_THz": 230.0, "log10_of_the_rate_per_second": {"r²SCAN": 1.2, "HSE06": 0.6, "DD-PBE0": -0.3, "HISS": -2.3, "HSE06, relaxed": 0.6}, "range_in_decades": 3.5, "H's_rate_over_D's": 2.2}, "400 °C": {"prefactor_THz": 150.0, "log10_of_the_rate_per_second": {"r²SCAN": 3.9, "HSE06": 3.5, "DD-PBE0": 2.8, "HISS": 1.2, "HSE06, relaxed": 3.5}, "range_in_decades": 2.7, "H's_rate_over_D's": 1.8}}}]}], "note_on_the_runs": "A run of rough relaxations has up to four, with the time of all and the steps of the longest.", "run_times": ["rough r²SCAN relaxations of a search, in our DFT code, 9 runs (162 atoms): 443 to 894 s each on 4 vCPUs (AMD EPYC, Intel Xeon).", "rough r²SCAN bands, with their saddles and descents, in our DFT code, 15 runs (162 atoms): 307 to 6,580 s each on 8 vCPUs (AMD EPYC, Intel Xeon).", "rough r²SCAN bands, with their saddles and descents, in our DFT code, 5 runs (162 atoms): 212 to 1,610 s each on 4 vCPUs (AMD EPYC).", "r²SCAN saddle search and single point, in our DFT code, 4 runs (162 atoms): 172 to 640 s each on 8 vCPUs (AMD EPYC, Intel Xeon).", "single points in HSE06, DD-PBE0, HISS, with the search for lower states, in our DFT code, 6 runs (162 atoms): 38 to 63 s each on one H100.", "HSE06 saddle search and single point, in our DFT code, 3 runs (162 atoms): 23 to 31 s each on one H100.", "r²SCAN relaxation and single point, in our DFT code, 3 runs (162 atoms): 438 to 595 s each on 8 vCPUs (Intel Xeon).", "HSE06 relaxation and single point, in our DFT code, 3 runs (162 atoms): 26 to 37 s each on one H100.", "the whole cell's rough r²SCAN force constants, by finite differences, in our DFT code, 4 runs (162 atoms): 178 to 211 s each on one H100."]}